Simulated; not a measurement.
{"material": "Pm-3m KMgH₃(110) on Fd-3m ZnGa₂O₄(110)", "family": "junctions of semiconductors and insulators", "design": {"substrate": "ZnGa2O4", "film": "KMgH3", "fit": 1}, "method": "One abrupt interface between two stoichiometric slabs in vacuum, at 0 K, with the film strained to the substrate. Indices are on the axes of each space group's standard setting. Each crystal was relaxed beforehand in r²SCAN+rVV10 in VASP. The learned potential PET-MAD ranked its faces and endings, and with D3 chose the arrangement, and but for magnetic metals and some other magnets set the film's thinning and inner displacements and each slab's far face, which DFT holds as they are. r²SCAN+rVV10 in our DFT code (PAW, 480 eV, dipole correction) relaxed up to 6 Å on each side of the interface, and the same atoms of each slab alone, for up to three pairs of endings. The values are those of the pair with the highest work of separation less the cost of its two cuts, which is the potential's less what the bare slabs gain in DFT. Band edges are those of the unstrained bulk crystals in HSE06, plus any spin–orbit shift from r²SCAN in VASP, lined up by the atoms' potentials in each slab's middle, and followed to the interface along any field there.", "check_against_measurements": {"summary": "The valence offsets were compared with published measurements on 103 pairs, whatever face was measured, and the conduction offsets on 40, many of them derived from measured gaps. They were 0.91 and 0.93 eV off (root mean square). Half of the valence offsets were within 0.38 eV, but 19 missed by over 1 eV, and the worst by 3.9 eV. Sorted afterwards, those with a face that is said to be made neutral by a partly filled plane, or with a warning of a field, did no better than predicting no change, and those with a gap of over 6 eV were about 1.2 eV off. The work and the dipole are unchecked. About a fifth of the library was added after this comparison: most of its magnets, ordered alloys and semimetals, every crystal of over 24 atoms, and those with Pr, Nd or a noble gas.", "properties": {"valence offset": {"bar": "missed, with a mean error in a change of 0.92 eV, against a bar of 0.35 and 1.76 for predicting no change", "least_change_taken_as_resolved": "0.95 eV"}, "conduction offset": {"bar": "missed, with a mean error in a change of 0.70 eV, against a bar of 0.35 and 1.42 for predicting no change", "least_change_taken_as_resolved": "0.95 eV"}}}, "known_limit": "Our DFT code often warns that a k-mesh, which is shifted off Γ, lacks the crystal's symmetry. For 107 bulk crystals with that warning, the HSE06 gaps were within 0.1 eV of VASP's. Its effect on the slabs is untested.", "warnings": ["Nothing tests how far the two crystals would react in time, or whether this interface could be grown. Other faces, endings or oxygen contents can give very different values."], "caution": "Some of these results are doubtful; see the notes after them.", "substrate": {"formula": "ZnGa2O4", "space_group": "Fd-3m", "lattice_lengths_A": [8.322, 8.322, 8.322], "face": "(110)", "cells_in_the_ending": 1, "outer_planes_before_relaxing": "GaO₂, Zn₂Ga₂O₄ at 1.6 Å, Ga₂O₄ at 3.1 Å (the cut goes through a plane of Ga₂O₄, and leaves it partly filled, with GaO₂)", "on_the_relaxed_bare_face": "each element's outermost atom lies at a depth of 0.0 Å for O, 0.4 Å for Ga and 1.4 Å for Zn", "hse06_gap_eV": 4.42, "r2scan_rvv10_gap_without_spin_orbit_coupling_eV": 3.2, "spin_orbit_coupling_included": true, "bare_ionisation_energy_eV": 8.62, "bare_electron_affinity_eV": 4.2}, "film": {"formula": "KMgH3", "space_group": "Pm-3m", "lattice_lengths_A": [3.974, 3.974, 3.974], "face": "(110)", "cells_in_the_ending": 1, "outer_planes_before_relaxing": "H, KMgH at 1.4 Å, H₂ at 2.8 Å (the cut goes through a plane of H₂, and leaves it partly filled, with H)", "on_the_relaxed_bare_face": "each element's outermost atom lies at a depth of 0.0 Å for H, 1.0 Å for K and 1.4 Å for Mg", "note": "The lattice lengths are the unstrained crystal's, and the bare levels the strained film's.", "hse06_gap_eV": 3.62, "r2scan_rvv10_gap_without_spin_orbit_coupling_eV": 3.22, "spin_orbit_coupling_included": false, "bare_ionisation_energy_eV": 5.86, "bare_electron_affinity_eV": 2.25}, "fit": "2 cells of KMgH₃(110) on 1 of ZnGa₂O₄(110), with [1-10] along [1-10], in 49.0 Å² and 168 atoms; the film is strained by +4.7% and +4.7% in the plane and −1.0% along its normal", "values": {"valence_offset_eV": 0.69, "conduction_offset_eV": -0.12, "work_of_separation_J_per_m2": 2.1, "shortest_distance_across_A": 1.64, "interface_dipole_eV": -2.07, "alignment": "between types I and II, as the two conduction edges are nearly level"}, "standard_errors": {}, "definitions": {"valence_offset_eV": "The film's valence edge less the substrate's.", "conduction_offset_eV": "The film's conduction edge less the substrate's.", "work_of_separation_J_per_m2": "The energy to part the interface into two relaxed slabs, with the film still strained.", "shortest_distance_across_A": "The shortest distance between an atom of the substrate and one of the film.", "interface_dipole_eV": "How far joining raises the film's levels against the substrate's, from where a common vacuum level puts them."}, "search": ["the learned potential PET-MAD, with D3's dispersion, relaxed 32 placings, and has a work of separation of 2.16 J/m² for this one", "ZnGa₂O₄ ends, before relaxing and in one cell of its face, in GaO₂, Zn₂Ga₂O₄ at 1.6 Å, Ga₂O₄ at 3.1 Å (the cut goes through a plane of Ga₂O₄, and leaves it partly filled, with GaO₂)", "KMgH₃ ends, before relaxing and in one cell of its face, in H, KMgH at 1.4 Å, H₂ at 2.8 Å (the cut goes through a plane of H₂, and leaves it partly filled, with H)"], "other_endings": [], "bonding": "shortest distance across 1.64 Å (H–Zn, the film's atom first); contacts within 1.17 times their covalent radii and 0.7 Å of both atoms' shortest: H–Zn 2.0 per nm² at 1.64 Å, H–Ga 4.1 per nm² at 1.74–1.76 Å, Mg–O 4.1 per nm² at 1.92–1.95 Å, K–O 4.1 per nm² at 2.57–3.13 Å", "structure": {"cell_A": [[5.885, 0.0, 0.0], [0.0, 8.322, 0.0], [0.0, 0.0, 53.76]], "symbols": "O Ga O Zn Zn Ga Ga O O O O O O Ga Ga O O Zn Zn Ga Ga O O O O O O Ga Ga O O Zn Zn Ga Ga O O O O O O Ga Ga O O Zn Zn Ga Ga O O O O O O Ga Ga O O Zn Zn Ga Ga O O O O O O Ga Ga O O Zn Zn Ga Ga O O O O O O Ga Ga O O Zn Zn Ga Ga O O O O O Ga O H K Mg H H H K Mg H H H K Mg H H H K Mg H H H K Mg H H H K Mg H H H K Mg H H H K Mg H H H K Mg H H H K Mg H H H K Mg H H H K Mg H H H K Mg H H H K Mg H H", "substrate_atoms": 98, "positions_from_the_learned_potential_A": [[2.95, 4.87, 6.82], [2.95, 3.18, 7.25], [2.94, 1.29, 7.2], [2.94, 6.18, 8.22], [5.88, 3.94, 8.83], [1.6, 0.92, 8.61], [4.28, 0.91, 8.61], [4.34, 2.92, 8.58], [4.46, 7.41, 8.53], [1.55, 2.93, 8.57], [1.43, 7.41, 8.53], [2.94, 1.16, 9.98], [0.0, 0.96, 9.71], [0.0, 7.22, 9.79], [2.94, 3.12, 10.06], [2.94, 5.07, 10.09], [0.0, 5.3, 10.1], [5.88, 2.03, 11.42], [2.94, 8.23, 11.5], [4.4, 5.24, 11.44], [1.49, 5.24, 11.44], [1.31, 7.18, 11.43], [1.58, 3.22, 11.46], [4.57, 7.18, 11.43], [4.31, 3.22, 11.46], [0.0, 5.3, 12.77], [2.94, 5.11, 12.77], [2.94, 3.12, 12.91], [0.0, 7.28, 12.91], [0.0, 0.95, 13.04], [2.94, 1.14, 13.04], [2.94, 6.24, 14.38], [0.0, 4.16, 14.38], [1.47, 1.04, 14.38], [4.41, 1.04, 14.38], [4.28, 3.03, 14.38], [4.55, 7.38, 14.38], [1.61, 3.03, 14.38], [1.34, 7.38, 14.38], [2.94, 1.14, 15.71], [0.0, 0.95, 15.71], [0.0, 7.28, 15.85], [2.94, 3.12, 15.85], [2.94, 5.11, 15.98], [0.0, 5.3, 15.98], [0.0, 2.08, 17.32], [2.94, 0.0, 17.32], [4.41, 5.2, 17.32], [1.47, 5.2, 17.32], [1.34, 7.19, 17.32], [1.61, 3.22, 17.32], [4.55, 7.19, 17.32], [4.28, 3.22, 17.32], [0.0, 5.3, 18.66], [2.94, 5.11, 18.66], [2.94, 3.12, 18.79], [0.0, 7.28, 18.79], [0.0, 0.95, 18.92], [2.94, 1.14, 18.92], [2.94, 6.24, 20.26], [0.0, 4.16, 20.26], [1.47, 1.04, 20.26], [4.41, 1.04, 20.26], [4.28, 3.03, 20.26], [4.55, 7.38, 20.26], [1.61, 3.03, 20.26], [1.34, 7.38, 20.26], [2.94, 1.14, 21.6], [0.0, 0.95, 21.6], [0.0, 7.28, 21.73], [2.94, 3.12, 21.73], [2.94, 5.11, 21.87], [0.0, 5.3, 21.87], [5.88, 2.07, 23.19], [2.94, 8.26, 23.16], [4.42, 5.21, 23.19], [1.47, 5.22, 23.19], [1.32, 7.18, 23.22], [1.59, 3.21, 23.19], [4.56, 7.18, 23.22], [4.29, 3.22, 23.17], [0.0, 5.28, 24.56], [2.94, 5.08, 24.52], [2.95, 3.12, 24.58], [5.86, 7.23, 24.78], [0.0, 0.97, 24.86], [2.99, 1.16, 24.74], [2.92, 6.27, 26.1], [5.87, 4.26, 26.2], [1.55, 0.99, 25.98], [4.42, 0.97, 26.13], [4.3, 2.98, 26.06], [4.47, 7.4, 26.11], [1.53, 3.0, 26.11], [1.37, 7.45, 26.1], [2.72, 1.26, 27.52], [3.01, 3.25, 27.37], [2.64, 5.05, 27.65], [5.11, 0.95, 46.94], [0.72, 7.2, 45.94], [3.92, 0.95, 45.57], [3.66, 7.2, 45.57], [2.23, 0.96, 44.46], [5.22, 0.96, 44.17], [3.78, 7.2, 42.89], [0.85, 0.95, 42.95], [0.88, 7.2, 42.93], [5.29, 0.96, 41.53], [2.34, 0.96, 41.53], [0.87, 7.2, 40.14], [3.81, 0.96, 40.14], [3.81, 7.2, 40.14], [2.34, 0.96, 38.75], [5.29, 0.96, 38.75], [3.81, 7.2, 37.36], [0.87, 0.96, 37.36], [0.87, 7.2, 37.36], [5.29, 0.96, 35.97], [2.34, 0.96, 35.97], [0.87, 7.2, 34.58], [3.81, 0.96, 34.58], [3.81, 7.2, 34.58], [2.34, 0.95, 33.19], [5.28, 0.95, 33.18], [3.82, 7.21, 31.86], [0.88, 0.92, 31.79], [0.86, 7.2, 31.8], [5.25, 1.03, 30.42], [2.34, 0.97, 30.42], [0.86, 7.04, 28.56], [3.81, 0.76, 29.07], [3.94, 7.22, 29.23], [5.33, 1.09, 27.66], [5.11, 5.11, 46.94], [0.72, 3.04, 45.94], [3.92, 5.11, 45.57], [3.66, 3.04, 45.57], [2.23, 5.12, 44.46], [5.22, 5.12, 44.17], [3.78, 3.03, 42.89], [0.85, 5.12, 42.95], [0.88, 3.04, 42.93], [5.29, 5.12, 41.53], [2.34, 5.12, 41.53], [0.87, 3.04, 40.14], [3.81, 5.12, 40.14], [3.81, 3.04, 40.14], [2.34, 5.12, 38.75], [5.29, 5.12, 38.75], [3.81, 3.04, 37.36], [0.87, 5.12, 37.36], [0.87, 3.04, 37.36], [5.29, 5.12, 35.97], [2.34, 5.12, 35.97], [0.87, 3.04, 34.58], [3.81, 5.12, 34.58], [3.81, 3.04, 34.58], [2.33, 5.13, 33.22], [5.28, 5.13, 33.18], [3.8, 3.04, 31.8], [0.91, 5.14, 31.79], [0.87, 3.03, 31.8], [5.32, 5.07, 30.4], [2.42, 5.13, 30.51], [0.66, 2.95, 29.1], [3.87, 5.33, 29.11], [3.79, 3.1, 28.97], [5.5, 4.88, 27.67]], "relaxed_positions_A": [[2.95, 4.87, 6.82], [2.95, 3.18, 7.25], [2.94, 1.29, 7.2], [2.94, 6.18, 8.22], [5.88, 3.94, 8.83], [1.6, 0.92, 8.61], [4.28, 0.91, 8.61], [4.34, 2.92, 8.58], [4.46, 7.41, 8.53], [1.55, 2.93, 8.57], [1.43, 7.41, 8.53], [2.94, 1.16, 9.98], [0.0, 0.96, 9.71], [0.0, 7.22, 9.79], [2.94, 3.12, 10.06], [2.94, 5.07, 10.09], [0.0, 5.3, 10.1], [5.88, 2.03, 11.42], [2.94, 8.23, 11.5], [4.4, 5.24, 11.44], [1.49, 5.24, 11.44], [1.31, 7.18, 11.43], [1.58, 3.22, 11.46], [4.57, 7.18, 11.43], [4.31, 3.22, 11.46], [0.0, 5.3, 12.77], [2.94, 5.11, 12.77], [2.94, 3.12, 12.91], [0.0, 7.28, 12.91], [0.0, 0.95, 13.04], [2.94, 1.14, 13.04], [2.94, 6.24, 14.38], [0.0, 4.16, 14.38], [1.47, 1.04, 14.38], [4.41, 1.04, 14.38], [4.28, 3.03, 14.38], [4.55, 7.38, 14.38], [1.61, 3.03, 14.38], [1.34, 7.38, 14.38], [2.94, 1.14, 15.71], [0.0, 0.95, 15.71], [0.0, 7.28, 15.85], [2.94, 3.12, 15.85], [2.94, 5.11, 15.98], [0.0, 5.3, 15.98], [0.0, 2.08, 17.32], [2.94, 0.0, 17.32], [4.41, 5.2, 17.32], [1.47, 5.2, 17.32], [1.34, 7.19, 17.32], [1.61, 3.22, 17.32], [4.55, 7.19, 17.32], [4.28, 3.22, 17.32], [0.0, 5.3, 18.66], [2.94, 5.11, 18.66], [2.94, 3.12, 18.79], [0.0, 7.28, 18.79], [0.0, 0.95, 18.92], [2.94, 1.14, 18.92], [2.94, 6.24, 20.26], [0.0, 4.16, 20.26], [1.47, 1.04, 20.26], [4.41, 1.04, 20.26], [4.28, 3.03, 20.26], [4.55, 7.38, 20.26], [1.61, 3.03, 20.26], [1.34, 7.38, 20.26], [2.94, 1.14, 21.6], [0.0, 0.95, 21.6], [0.0, 7.28, 21.73], [2.94, 3.12, 21.73], [2.94, 5.11, 21.87], [0.0, 5.3, 21.87], [5.88, 2.07, 23.2], [2.95, 8.27, 23.18], [4.42, 5.21, 23.19], [1.47, 5.22, 23.2], [1.32, 7.18, 23.21], [1.6, 3.21, 23.18], [4.56, 7.18, 23.2], [4.29, 3.22, 23.17], [0.0, 5.28, 24.55], [2.94, 5.08, 24.52], [2.95, 3.11, 24.59], [5.86, 7.24, 24.78], [0.01, 0.97, 24.85], [2.99, 1.17, 24.74], [2.92, 6.26, 26.1], [5.88, 4.26, 26.2], [1.56, 0.99, 25.99], [4.43, 0.97, 26.15], [4.31, 2.99, 26.05], [4.46, 7.41, 26.09], [1.55, 3.0, 26.12], [1.37, 7.45, 26.09], [2.76, 1.23, 27.5], [3.03, 3.26, 27.38], [2.67, 5.06, 27.66], [5.09, 0.96, 46.97], [0.7, 7.2, 45.98], [3.9, 0.96, 45.61], [3.64, 7.2, 45.61], [2.21, 0.96, 44.5], [5.2, 0.96, 44.21], [3.76, 7.2, 42.93], [0.83, 0.96, 42.99], [0.86, 7.21, 42.97], [5.27, 0.96, 41.57], [2.32, 0.96, 41.57], [0.85, 7.21, 40.18], [3.8, 0.96, 40.18], [3.8, 7.21, 40.18], [2.32, 0.96, 38.79], [5.27, 0.96, 38.79], [3.8, 7.21, 37.4], [0.85, 0.96, 37.4], [0.85, 7.21, 37.4], [5.27, 0.96, 36.01], [2.32, 0.96, 36.01], [0.85, 7.21, 34.62], [3.8, 0.96, 34.62], [3.8, 7.21, 34.62], [2.33, 0.95, 33.21], [5.26, 0.95, 33.21], [3.8, 7.22, 31.9], [0.85, 0.93, 31.81], [0.83, 7.21, 31.82], [5.23, 1.05, 30.41], [2.32, 0.97, 30.43], [0.87, 7.05, 28.57], [3.79, 0.77, 29.09], [3.94, 7.23, 29.26], [5.38, 1.08, 27.61], [5.09, 5.12, 46.97], [0.7, 3.04, 45.98], [3.9, 5.12, 45.61], [3.64, 3.04, 45.61], [2.21, 5.13, 44.5], [5.2, 5.12, 44.21], [3.76, 3.04, 42.93], [0.83, 5.12, 42.99], [0.86, 3.05, 42.97], [5.27, 5.13, 41.57], [2.32, 5.13, 41.57], [0.85, 3.04, 40.18], [3.8, 5.13, 40.18], [3.8, 3.04, 40.18], [2.32, 5.13, 38.79], [5.27, 5.13, 38.79], [3.8, 3.04, 37.4], [0.85, 5.13, 37.4], [0.85, 3.04, 37.4], [5.27, 5.13, 36.01], [2.32, 5.13, 36.01], [0.85, 3.04, 34.62], [3.8, 5.13, 34.62], [3.8, 3.04, 34.62], [2.32, 5.14, 33.25], [5.26, 5.13, 33.2], [3.78, 3.05, 31.84], [0.88, 5.15, 31.82], [0.86, 3.04, 31.83], [5.3, 5.06, 30.41], [2.4, 5.14, 30.53], [0.67, 2.98, 29.13], [3.85, 5.35, 29.14], [3.73, 3.1, 28.96], [5.53, 4.89, 27.67]], "largest_force_eV_per_A": 0.058}, "notes_on_the_results": {"warnings": ["ZnGa₂O₄'s bare levels, and so the dipole, are those of its partly filled plane, and may be far from a real surface's. So may the line-up, where the crystals hardly bond.", "In the slab of KMgH₃, the elements' potentials have shifted from the bulk's by amounts that differ by 0.30 eV, and their mean places its edges.", "KMgH₃'s bare levels, and so the dipole, are those of its partly filled plane, and may be far from a real surface's. So may the line-up, where the crystals hardly bond."]}, "run_times": ["structure search with the learned potential PET-MAD and D3 (168 atoms): 297 s on 16 vCPUs (AMD EPYC).", "r²SCAN+rVV10 potentials and edges of a bulk crystal in our DFT code, 2 runs (5 to 14 atoms): 4 to 7 s each on 16 vCPUs (AMD EPYC).", "HSE06 band edges of a bulk crystal in our DFT code, 2 runs (5 to 14 atoms): 4 to 18 s each on 16 vCPUs (Intel Xeon).", "r²SCAN+rVV10 relaxation of a slab in our DFT code, 3 runs (70 to 168 atoms): 27 to 309 s each on 16 vCPUs (AMD EPYC).", "r²SCAN+rVV10 single point of a slab in our DFT code, 3 runs (70 to 168 atoms): 22 to 175 s each on 16 vCPUs (AMD EPYC)."]}